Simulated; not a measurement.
{"subject": "Segregation of F to the Σ19 (116)[1-10] symmetric tilt boundary of W (bcc)", "series": ["Guests at the Σ19 (116)[1-10] symmetric tilt boundary of W (bcc), in which the guest changes", "F at the grain boundaries of W (bcc), in which the boundary changes", "F at the Σ19 (116)[1-10] symmetric tilt boundary of bcc metals, in which the host changes"], "method": "Plane-wave PAW r²SCAN, at a cutoff of 570 eV, with no spin–orbit coupling, zero-point energy or entropy. The periodic cell has 100 sites and one guest for every 0.62 nm² of the boundary, 8.2 Å from its images. Its size is fixed, and its second boundary, whose atoms are held, is 13.2 Å away. The learned potential PET-MAD proposed forms at the boundary from 102 starts. r²SCAN relaxed 12 of those forms, mostly the likeliest to be lowest. The perfect crystal, in a cell of 128 sites, was searched likewise. The starts had the guest both on sites and in holes, and an atom that it replaces goes to the perfect crystal. One of the forms at the boundary came instead from our search for this guest's hops. A guest beside a vacancy wasn't tried, and a large one may lie lower there. Relaxations ran to 0.015 eV/Å, looser than the program's default, on 6 k-points with a Gaussian smearing of 0.25 eV. Each energy is a single point on 33 k-points, at a smearing of 0.15 eV, with a search for lower electronic states, extrapolated to no smearing. In those the program solves a few k-points and interpolates to the rest, which isn't its default, and the search's trials take a coarser mesh. The other cells' meshes are about as dense. The other methods are such single points on r²SCAN's lowest structures, scaled to their own volume of W: PBEsol (510 eV, lengths × 0.9952) and RPBE (510 eV, lengths × 1.0091). Neighbours are an element's atoms up to 1.25 times as far as its nearest. A segregation energy is a form's energy less that of the guest's lowest form in the perfect crystal, so a negative one means that the boundary binds it. Whether the guest would dissolve or precipitate isn't tested.", "known_errors": "In our tests on 14 cases in metals, twice the area moved the lowest segregation energy by 0.04 eV on average (6% of the mean size, and at most 0.20 eV), and the change in the work of separation by 0.05 eV on average (5% of the mean size, and at most 0.39 eV). Harder searches on other potentials found a form over 0.05 eV lower, in the bulk or at the boundary, in none of 40 random cases, and on the faces in 1 of 40.", "lab_check": "This sort missed its lab check, of segregation energies in metals. Differences between guests' enthalpies in one metal were off by 0.43 eV, or 139% of their measured size. The median of three of our higher-energy boundaries stood for a polycrystal. Ours is the lowest site's energy at 0 K, while a measurement is made hot, and averages over many sites.", "clean_boundary": {"method": "r²SCAN", "crystal": "bcc", "sigma": 19, "disorientation_deg": 26.53, "energy_J_m2": 2.741, "excess_volume_A": 0.34, "work_of_separation_J_m2": 5.56, "roomiest_hole_radius_A": 2.26, "roomiest_hole_radius_in_the_bulk_A": 1.77, "repeat_in_coincidence_cells": 1, "found_by": "A search of 2,143 trials on interatomic potentials, ranked by the learned PET-MAD, varied the grains' slide, the boundary's number of atoms and its repeat, at the crystal's composition. r²SCAN relaxed the lowest candidates, and this is the lowest of those that ended soundly, or the simplest that ties with it."}, "in_the_perfect_crystal": [{"form": "in place of W", "r²SCAN": {"site_without_the_guest": {"neighbours": "14 W at a mean 2.92 Å", "Voronoi_volume_A3": 15.9}, "guest_off_that_site_A": 1.06, "guest_to_neighbours_A": {"W": [2.19, 2.34, 2.34, 2.34, 2.34]}, "guest_Voronoi_volume_A3": 14.9, "largest_move_of_the_host_A": 0.08, "guest_Bader_charge_e": -0.79}}, {"form": "interstitial", "r²SCAN": {"nearest_site_of_the_clean_cell_A": 1.77, "guest_to_neighbours_A": {"W": [2.01, 2.01, 2.02, 2.02]}, "guest_Voronoi_volume_A3": 10.8, "largest_move_of_the_host_A": 0.25, "guest_Bader_charge_e": -0.84, "above_the_lowest_eV": 0.59}}], "at_the_boundary": [{"form": "interstitial, 0.5 Å from the plane", "such_places_per_nm2": 6.46, "r²SCAN": {"nearest_site_of_the_clean_cell_A": 1.74, "guest_to_neighbours_A": {"W": [2.2, 2.32, 2.32, 2.36]}, "guest_Voronoi_volume_A3": 15.0, "largest_move_of_the_host_A": 0.88, "guest_Bader_charge_e": -0.83, "segregation_energy_eV": -3.92}}, {"form": "interstitial, 0.3 Å from the plane", "such_places_per_nm2": 6.46, "r²SCAN": {"nearest_site_of_the_clean_cell_A": 1.78, "guest_to_neighbours_A": {"W": [2.11, 2.12, 2.19, 2.23]}, "guest_Voronoi_volume_A3": 14.7, "largest_move_of_the_host_A": 0.35, "guest_Bader_charge_e": -0.82, "segregation_energy_eV": -3.78}}, {"form": "interstitial, 0.3 Å from the plane", "such_places_per_nm2": 6.46, "r²SCAN": {"nearest_site_of_the_clean_cell_A": 1.87, "guest_to_neighbours_A": {"W": [2.13, 2.14, 2.19, 2.28]}, "guest_Voronoi_volume_A3": 14.1, "largest_move_of_the_host_A": 0.27, "guest_Bader_charge_e": -0.81, "segregation_energy_eV": -3.58}}, {"form": "off its site, 0.5 Å from the plane, with one W site left empty 1.6 Å away", "such_places_per_nm2": 3.23, "r²SCAN": {"site_without_the_guest": {"neighbours": "11 W at a mean 2.82 Å", "Voronoi_volume_A3": 16.1}, "guest_off_that_site_A": 1.58, "guest_to_neighbours_A": {"W": [2.1, 2.13, 2.34, 2.44]}, "guest_Voronoi_volume_A3": 16.2, "largest_move_of_the_host_A": 0.22, "guest_Bader_charge_e": -0.81, "segregation_energy_eV": -3.17}}], "lowest_form": {"segregation_energy_eV": {"r²SCAN": -3.92, "PBEsol": -3.75, "RPBE": -3.61}, "agreement": "The methods agree on the sign. In r²SCAN, PBEsol and RPBE the boundary binds the guest. They span 0.31 eV, or 8% of the largest."}, "cohesion": {"method": "The cell is parted at the weakest cut that was found for the clean boundary (others may be as weak) by 13 Å of vacuum, with a dipole correction, and relaxed. The change in the work of separation is the guest's energy on the faces less that in its lowest form at the boundary (Rice and Wang's measure), so a positive one strengthens it and a negative one embrittles it. This is ideal brittle parting, with no plasticity, and it matters only as far as the guest gathers there. r²SCAN relaxed 3 of the potential's forms on the faces.", "lab_check": "This sort passed its lab check, of the sign of a guest's effect on cohesion in metals. Most of those measurements are loose, and the size of the change is unchecked.", "doubts": ["Some of these results are doubtful; see the notes after them."], "with_the_guest_in_its_lowest_form_on_or_just_under_either_face": {"form": "added, 2.0 Å beyond the outermost plane of a face", "r²SCAN": {"guest_to_neighbours_A": {"W": [1.88]}, "largest_move_of_the_host_A": 0.21, "guest_Bader_charge_e": -0.68, "change_in_work_function_eV": 0.4, "segregation_energy_eV": -7.25}, "change_in_work_of_separation_eV_per_guest": {"r²SCAN": -3.33, "PBEsol": -3.29, "RPBE": -3.55}, "at_this_coverage": {"r²SCAN": {"J_m2": -0.86, "percent_of_the_clean_work": -15.5}}, "agreement": "The methods agree on the sign. In r²SCAN, PBEsol and RPBE it lowers the work of separation of the boundary. They span 0.26 eV, or 7% of the largest."}, "with_the_guest_left_where_that_cut_finds_it": {"form": "added, 1.1 Å beyond the outermost plane of a face", "r²SCAN": {"guest_to_neighbours_A": {"W": [2.09, 2.12]}, "largest_move_of_the_host_A": 0.13, "guest_Bader_charge_e": -0.74, "change_in_work_function_eV": 0.09, "segregation_energy_eV": -6.94}, "change_in_work_of_separation_eV_per_guest": {"r²SCAN": -3.02, "PBEsol": -2.94, "RPBE": -3.07}, "at_this_coverage": {"r²SCAN": {"J_m2": -0.78, "percent_of_the_clean_work": -14.1}}, "agreement": "The methods agree on the sign. In r²SCAN, PBEsol and RPBE it lowers the work of this parting, which isn't the easiest. They span 0.13 eV, or 4% of the largest."}, "notes_on_the_results": {"doubts": ["In r²SCAN, on the faces, the cell without the guest is magnetic, which may be an artefact."]}}, "structure": {"about": "The lowest form at the boundary, relaxed in r²SCAN, in Å, from the guest outwards. The boundary is normal to z.", "cell": [[4.482, 6.907, 0.0], [-4.482, 6.907, 0.0], [0.0, 0.0, 26.375]], "atoms": "F 0.00 0.00 0.00; W 0.63 2.11 -0.01; W 0.59 0.16 2.24; W 0.59 0.20 -2.24; W -2.36 -0.15 0.01; W 0.60 -2.38 -1.41; W 0.60 -2.41 1.42; W -1.62 -2.73 0.01; W -1.66 2.27 1.72; W -1.66 2.30 -1.72; W 3.44 -0.15 0.01; W -1.66 -1.99 -2.80; W -1.65 -2.03 2.81; W 2.82 2.24 1.70; W 2.81 2.26 -1.70; W -1.65 0.50 3.76; W -1.65 0.54 -3.75; W 0.58 2.64 3.27; W 0.58 2.68 -3.27; W 2.83 -1.99 -2.81; W 2.83 -2.03 2.83; W -3.90 0.16 2.22; W -3.91 0.19 -2.22; W -1.69 4.21 0.01; W 0.59 -1.63 -4.33; W 0.59 -1.68 4.33; W 2.82 0.49 3.76; W 2.81 0.53 -3.76; W 0.58 4.53 1.38; W 0.58 4.56 -1.38; W 0.59 -4.85 -0.01; W 0.58 -4.20 -3.27; W 0.58 -4.25 3.28; W 0.58 0.85 5.33; W 0.58 0.90 -5.33; W -1.65 3.03 4.82; W -1.65 3.08 -4.81; W -1.66 -1.28 -5.83; W -1.65 -1.33 5.84; W -1.66 -3.83 -4.81; W -1.66 -3.88 4.82; W 2.83 -1.28 -5.83; W 2.83 -1.33 5.85; W -3.89 0.85 5.34; W -3.89 0.90 -5.34; W 0.59 5.22 4.34; W 0.58 5.27 -4.33; W -1.66 1.21 6.86; W -1.66 1.26 -6.85; W 0.59 3.39 6.36; W 0.58 3.45 -6.36; W 0.58 -3.46 -6.36; W 0.58 -3.52 6.35; W 0.58 -0.91 -7.37; W 0.58 -0.98 7.38; W 2.83 1.21 6.86; W 2.83 1.26 -6.85; W 0.59 1.57 8.40; W 0.58 1.64 -8.41; W -1.66 -3.09 -7.89; W -1.65 -3.16 7.91; W -1.66 3.75 7.91; W -1.66 3.81 -7.89; W -1.66 -0.57 -8.87; W -1.66 -0.63 8.89; W 2.83 -0.57 -8.87; W 2.83 -0.63 8.89; W 0.59 5.93 7.38; W 0.58 5.99 -7.37; W 0.58 -2.73 -9.46; W 0.58 -2.80 9.45; W 0.58 -5.26 -8.41; W 0.58 -5.34 8.41; W -1.66 1.94 9.95; W -1.66 2.03 -9.94; W 0.58 4.10 9.45; W 0.58 4.18 -9.46; W 0.58 -0.22 -10.38; W 0.59 -0.29 10.39; W 2.82 1.94 9.95; W 2.83 2.03 -9.94; W -3.90 -0.22 -10.38; W -3.90 -0.29 10.39; W -1.66 -2.39 -11.02; W -1.66 -2.46 11.05; W 2.83 -2.39 -11.02; W 2.83 -2.46 11.04; W 0.58 2.33 11.49; W 0.59 2.47 -11.56; W -1.66 0.15 -11.77; W -1.66 0.07 11.84; W 2.83 0.15 -11.77; W 2.83 0.07 11.84; W 0.59 -4.57 11.49; W 0.59 -4.44 -11.56; W 0.59 -2.16 12.67; W 0.59 0.44 -13.14; W -1.66 2.63 -13.15; W 0.59 4.75 12.67; W -3.90 0.44 -13.14; W -1.66 -4.28 -13.15"}, "run_times": ["relaxations with the learned potential PET-MAD, which propose the guest's sites, 4 runs (100 to 128 atoms): 52 to 332 s each on 16 vCPUs (AMD EPYC, Intel Xeon).", "r²SCAN relaxation, 28 runs (100 to 129 atoms): 159 to 2,763 s each on 8 vCPUs (AMD EPYC, AMD EPYC 9755, Intel Xeon, Intel Xeon 6975P-C).", "r²SCAN single point, with a search for lower electronic states, in the DFT code (128 atoms): 39 s on one H200.", "r²SCAN single point, with a search for lower electronic states, in the DFT code, 3 runs (100 to 129 atoms): 396 to 862 s each on 16 vCPUs (AMD EPYC, Intel Xeon).", "PBEsol stresses of the perfect crystal, for its lattice, in the DFT code (1 atoms): 4 s on 16 vCPUs (AMD EPYC).", "PBEsol single point, with a search for lower electronic states, in the DFT code, 2 runs (128 atoms): 17 to 18 s each on one H200.", "RPBE stresses of the perfect crystal, for its lattice, in the DFT code (1 atoms): 5 s on 16 vCPUs (AMD EPYC).", "RPBE single point, with a search for lower electronic states, in the DFT code, 2 runs (128 atoms): 18 s each on one H200.", "r²SCAN single point, with a search for lower electronic states, in the DFT code, 7 runs (100 to 101 atoms): 41 to 154 s each on one H100.", "PBEsol single point, with a search for lower electronic states, in the DFT code, 5 runs (100 to 101 atoms): 21 to 40 s each on one H100.", "RPBE single point, with a search for lower electronic states, in the DFT code, 5 runs (100 to 101 atoms): 21 to 60 s each on one H100.", "r²SCAN relaxation, in which at least one calculation stopped for want of memory: 951 s on 8 vCPUs (AMD EPYC 9755).", "r²SCAN relaxation (101 atoms): 25 s on one H100."]}